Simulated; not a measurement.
{"formula": "LaCu4Ge2", "space_group": "Cmmm", "property": "plasma frequency and Fermi velocity", "method": {"name": "r²SCAN", "program": "The DFT code and BoltzTraP2 26.3.1", "known_error": "In our tests on 28 metals, its plasma frequencies missed the measured ones by 13% in the median and were mostly too high, most of all in the magnets Fe and FeSn, at 1.7 and 2.6 times the measured."}, "notes": ["BoltzTraP2 interpolated the bands from 736 irreducible k-points. The sums over the Fermi surface are at 300 K, without spin–orbit coupling. The plasma frequency is Drude's, unscreened. All electrons are taken to have one mean free path λ, which isn't calculated. Correlations that make electrons heavier are left out."], "values": {"plasma_frequency_eV": 5.62, "rms_fermi_velocity_1e5_m_per_s": 8.31, "resistivity_times_mean_free_path_1e-16_ohm_m2": 13.3, "lowest_plasma_frequency_eV": 5.17, "highest_plasma_frequency_eV": 6.25, "resistivity_times_mean_free_path_along_best_axis_1e-16_ohm_m2": 11.9, "resistivity_times_mean_free_path_along_worst_axis_1e-16_ohm_m2": 14.8}, "structure": {"cell": {"a": 4.178, "b": 13.048, "c": 4.188}, "sites": [["La", "2a", 0, 0, 0], ["Cu", "4i", 0, 0.305, 0], ["Cu", "4j", 0, 0.1939, 0.5], ["Ge", "4j", 0, 0.3994, 0.5]], "relaxed_in": "r²SCAN", "starting_structure": "a guess, made by putting other elements into a known structure and scaling its cell"}, "ground_state": {"method": "r²SCAN", "program": "dft", "energy_above_hull_meV_per_atom": 74, "magnetic_order": "none"}, "notes_on_the_results": {"notes": ["The plasma frequency is 6.25 eV along b, 5.37 along a and 5.17 along c, with a root mean square of 5.62. On their own k-mesh, these sums have 0.29 states per eV and atom at the Fermi level.", "The resistivity times λ is 11.9 × 10⁻¹⁶ Ω m² along b, 13.5 along a and 14.8 along c, with a harmonic mean of 13.3."]}, "run_times": {"this_property": ["r²SCAN single point with band energies (7 atoms, 400 k-points, bands at 122 k-points): 22 s on 4 vCPUs (AMD EPYC).", "r²SCAN single point with band energies, 4 runs (7 atoms, 400 k-points): from 9 s (bands at 318 k-points) to 16 s (bands at 736 k-points) on 16 vCPUs (AMD EPYC), summing to 52 s.", "BoltzTraP2, band interpolation and Boltzmann transport, 3 runs (7 atoms, 5 bands): from 9 s (122 irreducible k-points) to 11 s (736 irreducible k-points) on 4 vCPUs (Intel Xeon), summing to 30 s.", "Together these used 17 vCPU-minutes."]}}